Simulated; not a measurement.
{"property": "local vibrational modes of a defect", "host": "cubic BN", "formula": "BN", "defect": "an interstitial B", "symbol": "B_i", "charge": "+1", "space_group_of_the_host": "F-43m", "series": ["Local modes of an interstitial atom in cubic BN", "Local modes of B_i in cubic BN, by charge", "Local modes of B_i(+1) across hosts"], "method": "Every value is calculated by DFT, and not measured, in the plane-wave PAW program VASP 6.6.1, and is in the meta-GGA r²SCAN unless it's under another method's name. The cell has 96 sites, on the lattice of r²SCAN in our DFT code, with one mean-value k-point, a cutoff of 500 eV and the PAW files B_GW and N_GW_new. Its charge has a uniform background, and its forces no correction for that. Each run began with a rough one in PBEsol, from neutral atoms, whose mismatch in charge can set off a BRMIX warning there. The form and spin that it starts from were the lowest at this charge in HSE06, in a search of many sites, shapes and spins in our DFT code, in which this charge is stable for some Fermi levels. That leaves out states whose carrier spreads into the host's bands. Such a search misses a lower form in about 4% of cases. r²SCAN relaxed that start, and moved the light atom (B#1) by ±0.02 Å along three axes. The other force constants began as the perfect supercell's in r²SCAN, with guessed springs for new bonds. Those that a local mode needs were then calculated, by further moves along it, until at least 95% of it lay along calculated moves. That analysis is by our own code. To compare methods, the screened hybrid HSE06 and the GGAs PBEsol and RPBE were each set to relax the defect in that cell, and to move it there along the highest of those modes, up to three (only the highest of a degenerate set), allowing for a small change in their shape. All keep that one lattice. Each method's own would change its values. There is no dispersion term, spin–orbit coupling, temperature or zero-point expansion of the lattice.", "lab_check": "For modes of heavier atoms, r²SCAN passed a check against 45 measured lines in semiconductors, with none in an oxide. It found no mode for one. Its harmonic values of the rest were 2.0% off on average and 9% at worst, and its changes between defects in one host were 8% off, with the right sign in 269 of the 270 that were over 3%. HSE06 was about 2% off, and PBEsol and RPBE 3 to 4% too low. Over both H and heavier atoms, 45 isotope shifts were 4.6% off. Most of the measured lines were read in abstracts, reviews and tables, and no mode in a gap of the host's bands was among them.", "known_error": "In 95 defects in oxides, nitrides and other crystals with wide gaps, a cell of about twice this size changed local modes by 0.5% on average and 2.6% at most, but for one that relaxed otherwise. A 2×2×2 k-mesh changed those of about 120 defects by 0.2% on average and 3% at most. Harder PAW files at 950 eV changed 115 defects' modes by 0.5% on average and 7% at most. Moving every atom changed three defects' by at most 0.2%. A mode near a band's edge can count as local in one cell and not in another, and one can be missed if it's weakly localised, above all in a gap, or if it lies mostly on a displaced neighbour. Under 1,000 cm⁻¹ HSE06's values, which come from its forces, are now and then rough. ", "definitions": "A local mode here lies outside the perfect crystal's phonon bands (over 1% above their top, or in a gap and 2.5% clear of them), and has at least 30% of its kinetic energy on the light atoms and their neighbours. The defect's other atoms may have modes of their own, which are given apart, and only where they were calculated and lie over 2% above the bands. The point group is that of the atoms within about 3 Å of the defect, to 0.05 Å. Modes that it makes degenerate are given as one, at their mean, since the cell's shape and its k-points can split them, and can lower the point group too. Wavenumbers are harmonic unless they're called anharmonic, and are for each element's commonest isotope. Whether a mode shows in infrared absorption or Raman scattering isn't calculated. A light atom's force constants and own wavenumbers are with every other atom held, along its three principal axes, and aren't lines of a spectrum. Its quartiles are those of the wavenumbers among which its kinetic energy along that axis is shared once all atoms move. Inside the host's bands these are rough, since they rest mostly on the perfect crystal's force constants, and are no sharp lines. A small v is a vacancy.", "structure_in_r²SCAN": {"shape": "One B lies 0.71 Å from a 4-fold site of B, with 1 B at 1.42 Å and 2 N at 1.42 to 1.43 Å. Of the host's other atoms, these have drawn apart: N–B from 1.56 to 2.30 Å and N–B from 1.56 to 2.27 Å.", "point_group": "D2d", "atoms_Å": {"B#1": "0.000 0.000 0.000", "N#2": "-0.949 0.963 -0.424", "B#3": "0.003 -0.031 1.423", "N#4": "0.981 -0.964 -0.395"}, "largest_force_left_eV/Å": 0.006}, "electrons_in_r²SCAN": {"net_spin_μB": 0, "least_gap_within_one_spin_at_the_k_point_eV": 3.29, "energies_of_other_net_spins_above_it_unrelaxed_eV": {"2 μB": 2.62}}, "top_of_the_host's_phonon_bands_in_r²SCAN": "1312 cm⁻¹, from the force constants of a perfect cell of 216 sites. Those lack the long-range field of the longest longitudinal optical waves, which may lie higher, or in a gap. Without that field a gap among the optical bands can also close, and a mode in it then isn't listed.", "local_modes": [{"r²SCAN_wavenumber_cm⁻¹": 1734, "degeneracy": 1, "lies": "32% above the host's phonon bands", "motion": "It mainly stretches B#3–B#1.", "shares_of_its_kinetic_energy": {"B#1": 0.48, "B#3": 0.48}, "moves_for_a_longest_of_1": {"B#1": "-0.03 0.07 -1.00", "N#2": "0.07 -0.09 0.08", "B#3": "-0.01 -0.05 1.00", "N#4": "-0.05 0.03 0.07"}, "changes_of_bonds_with_those_moves": {"B#1–N#2": -0.5, "B#1–B#3": 2.0, "B#1–N#4": -0.28}, "direction_of_B#1's_move": "4° from a ⟨100⟩ direction", "isotopes_in_r²SCAN": [{"change": "¹⁰B in place of ¹¹B at B#1", "wavenumber_cm⁻¹": 1775, "shift_cm⁻¹": 41.7}, {"change": "¹⁰B in place of ¹¹B at B#3", "wavenumber_cm⁻¹": 1775, "shift_cm⁻¹": 41.6}], "by_method_cm⁻¹": {"r²SCAN": 1734, "HSE06": 1726, "PBEsol": 1674, "RPBE": 1690}, "methods'_range_as_%_of_their_mean": 3.5}, {"r²SCAN_wavenumber_cm⁻¹": 1407, "degeneracy": "unclear, as this cell splits it from a partner, or mixes it with another mode, or its partner was missed", "lies": "7% above the host's phonon bands", "shares_of_its_kinetic_energy": {"B#1": 0.51, "N#2": 0.23, "N#4": 0.17}, "moves_for_a_longest_of_1": {"B#1": "0.71 -0.71 -0.02", "N#2": "-0.39 0.41 -0.19", "B#3": "0.05 -0.03 0.09", "N#4": "-0.36 0.33 0.16"}, "changes_of_bonds_with_those_moves": {"B#1–N#2": 1.54, "B#1–B#3": 0.1, "B#1–N#4": -1.48}, "direction_of_B#1's_move": "1° from a ⟨110⟩ direction", "isotopes_in_r²SCAN": [{"change": "¹⁰B in place of ¹¹B at B#1", "wavenumber_cm⁻¹": 1442, "shift_cm⁻¹": 35.9}], "by_method_cm⁻¹": {"r²SCAN": 1407, "HSE06": 1422, "PBEsol": 1394, "RPBE": 1399}, "methods'_range_as_%_of_their_mean": 2.0}], "light_atoms_in_r²SCAN": [{"atom": "B#1", "neighbours_Å": {"N#2": 1.417, "B#3": 1.424, "N#4": 1.431}, "principal_axes": [{"axis": "0.05 -0.09 0.99", "force_constant_eV/Å²": 70.7, "own_wavenumber_cm⁻¹": 1321, "quartiles_cm⁻¹": [540, 1240, 1730]}, {"axis": "-0.71 0.70 0.10", "force_constant_eV/Å²": 48.0, "own_wavenumber_cm⁻¹": 1089, "quartiles_cm⁻¹": [310, 1410, 1410]}, {"axis": "0.71 0.71 0.03", "force_constant_eV/Å²": 15.8, "own_wavenumber_cm⁻¹": 624, "quartiles_cm⁻¹": [540, 590, 670]}]}], "bonds_by_method_Å": {"mean from B#1 to N#2 and N#4": {"r²SCAN": 1.424, "HSE06": 1.425, "PBEsol": 1.429, "RPBE": 1.429}}, "host_crystal": {"primitive_cell_Å": ["1.8049 -1.8049 0.0000", "-1.8049 0.0000 -1.8049", "1.8049 1.8049 0.0000"], "supercell_matrices": {"96 sites": [[2, -2, 0], [4, 3, 3], [-2, 1, 3]]}}, "run_times": ["r²SCAN relaxation, force constants and local modes, in VASP, in the small cell (97 atoms): 1,924 s on 16 vCPUs (AMD EPYC).", "HSE06 relaxation and displacements, in VASP, in the small cell (97 atoms): 958 s on 16 vCPUs (AMD EPYC).", "PBEsol relaxation and displacements, in VASP, in the small cell (97 atoms): 189 s on 16 vCPUs (AMD EPYC).", "RPBE relaxation and displacements, in VASP, in the small cell (97 atoms): 187 s on 16 vCPUs (AMD EPYC).", "r²SCAN single point at another spin, in VASP, in the small cell (97 atoms): 144 s on 16 vCPUs (AMD EPYC)."]}